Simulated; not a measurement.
{"series": "Adsorption of the hydrides of C, N, O and F on diamond(100)-(2×1), with one H on each dimer atom, beyond DFT", "what_changes": "the element", "about": "These values are gathered from the members' own records, and the series may have further members that aren't given here. A pair of members is compared in the methods that have both. The methods disagree on it if two put it in opposite orders, each by more than any stated margin, and it's otherwise too close to tell if one is within that margin. Signs are counted likewise. A percentage is null where the mean size is within the margin. Agreement between methods doesn't show that they're right.", "quantities": [{"quantity": "adsorption energy, in eV", "methods_and_checks": ["Plane-wave PAW DFT, with one adsorbate in a periodic slab's cell. A learned potential proposed the poses, r²SCAN+rVV10 relaxed the best, and the other functionals took its lowest structure, which they relaxed again on metals and left as it was elsewhere, so another form may be lower in them. Each value is for the lowest structure found in which the adsorbate stays whole, counted from the clean slab and the free adsorbate, and is negative for binding. A member that reacted in every start, or in effect in its lowest structure, is missing. Reactions weren't searched for and no barrier was calculated, so a member with no remark on a lower product may be only metastable too. Members can also differ in their cell, as each one's coverage shows, and unlike surfaces in their slab's thickness and in how fully they're ended. The methods beyond DFT are single points on r²SCAN+rVV10's structures. The RPA takes the whole slab and PBEsol's orbitals, and rSE adds renormalised single excitations. A CCSD(T)-corrected value is RPA+rSE's on the slab, or failing that r²SCAN+rVV10's, plus CCSD(T)'s difference from it on a capped cluster."], "members": [{"member": "NH3", "note": "1.0 per nm²; no bond to the surface; in r²SCAN+rVV10 its class is unchecked against measurements; in CCSD(T) its class is unchecked against measurements", "CCSD(T)-corrected": -0.12, "RPA+rSE": -0.13, "RPA": -0.09, "r²SCAN+rVV10": -0.14, "rev-vdW-DF2": -0.12, "RPBE-D3": -0.15, "HSE06-D3": -0.14, "ωB97M-V": -0.15}, {"member": "H2O", "note": "1.0 per nm²; no bond to the surface; in r²SCAN+rVV10 its class is unchecked against measurements; in CCSD(T) its class is unchecked against measurements", "CCSD(T)-corrected": -0.12, "RPA+rSE": -0.13, "RPA": -0.08, "r²SCAN+rVV10": -0.15, "rev-vdW-DF2": -0.11, "RPBE-D3": -0.15, "HSE06-D3": -0.13, "ωB97M-V": -0.14}, {"member": "HF", "note": "1.0 per nm²; no bond to the surface; in r²SCAN+rVV10 its class is unchecked against measurements; in CCSD(T) its class is unchecked against measurements", "CCSD(T)-corrected": -0.07, "RPA+rSE": -0.11, "RPA": -0.03, "r²SCAN+rVV10": -0.14, "rev-vdW-DF2": -0.09, "RPBE-D3": -0.12, "HSE06-D3": -0.11, "ωB97M-V": -0.11}], "agreement": {"margin": 0.05, "all methods": {"on_each_member's_sign": {"agree": 2, "disagree": 0, "too_close_to_tell": 1}, "on_each_pair's_order": {"agree": 0, "disagree": 0, "too_close_to_tell": 3}}, "RPA+rSE against CCSD(T)-corrected": {"on_each_member's_sign": {"agree": 3, "disagree": 0}, "on_each_pair's_order": {"agree": 0, "disagree": 0, "too_close_to_tell": 3}, "mean_difference": -0.02, "mean_absolute_difference_as_percent_of_the_mean_size": 19.4, "mean_absolute_difference_in_changes_between_members_as_percent_of_their_mean_size": null}, "RPA against CCSD(T)-corrected": {"on_each_member's_sign": {"agree": 2, "disagree": 0, "too_close_to_tell": 1}, "on_each_pair's_order": {"agree": 0, "disagree": 0, "too_close_to_tell": 3}, "mean_difference": 0.0367, "mean_absolute_difference_as_percent_of_the_mean_size": 35.5, "mean_absolute_difference_in_changes_between_members_as_percent_of_their_mean_size": null}, "r²SCAN+rVV10 against CCSD(T)-corrected": {"on_each_member's_sign": {"agree": 3, "disagree": 0}, "on_each_pair's_order": {"agree": 0, "disagree": 0, "too_close_to_tell": 3}, "mean_difference": -0.04, "mean_absolute_difference_as_percent_of_the_mean_size": 38.7, "mean_absolute_difference_in_changes_between_members_as_percent_of_their_mean_size": null}, "rev-vdW-DF2 against CCSD(T)-corrected": {"on_each_member's_sign": {"agree": 3, "disagree": 0}, "on_each_pair's_order": {"agree": 0, "disagree": 0, "too_close_to_tell": 3}, "mean_difference": -0.00333, "mean_absolute_difference_as_percent_of_the_mean_size": 9.7, "mean_absolute_difference_in_changes_between_members_as_percent_of_their_mean_size": null}, "RPBE-D3 against CCSD(T)-corrected": {"on_each_member's_sign": {"agree": 3, "disagree": 0}, "on_each_pair's_order": {"agree": 0, "disagree": 0, "too_close_to_tell": 3}, "mean_difference": -0.0367, "mean_absolute_difference_as_percent_of_the_mean_size": 35.5, "mean_absolute_difference_in_changes_between_members_as_percent_of_their_mean_size": null}, "HSE06-D3 against CCSD(T)-corrected": {"on_each_member's_sign": {"agree": 3, "disagree": 0}, "on_each_pair's_order": {"agree": 0, "disagree": 0, "too_close_to_tell": 3}, "mean_difference": -0.0233, "mean_absolute_difference_as_percent_of_the_mean_size": 22.6, "mean_absolute_difference_in_changes_between_members_as_percent_of_their_mean_size": null}, "ωB97M-V against CCSD(T)-corrected": {"on_each_member's_sign": {"agree": 3, "disagree": 0}, "on_each_pair's_order": {"agree": 0, "disagree": 0, "too_close_to_tell": 3}, "mean_difference": -0.03, "mean_absolute_difference_as_percent_of_the_mean_size": 29.0, "mean_absolute_difference_in_changes_between_members_as_percent_of_their_mean_size": null}}}]}